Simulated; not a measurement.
{"material": "Pm-3m NiAl(110) on P2₁2₁2₁ Tl₂S₅(001)", "family": "metals on semiconductors and insulators", "design": {"substrate": "Tl2S5", "film": "NiAl", "fit": 1}, "method": "Our DFT code. r²SCAN+rVV10 with PAW at 480 eV and a dipole correction, on two stoichiometric slabs that meet at one interface, in vacuum. A metal's slab is about 12 Å thick, and another's about 18 to 22 Å, or less in the densest crystals. The learned potential PET-MAD, with D3, thins the strained film, relaxes each slab's far face, and searches the placings of a few stored endings. It moves a magnetic metal, and some other magnets, only as a whole, and those thin as a usual metal does. For up to three pairs of endings, DFT then relaxes up to 6 Å on each side of the interface, with the rest of the film rigid, and the same atoms of each slab alone. The values are those of the pair with the highest work of separation less the cost of its two cuts, which is the potential's less what the bare slabs gain in DFT. Band edges are the unstrained bulk crystals' in HSE06, plus spin–orbit shifts from r²SCAN in VASP where an element is as heavy as Cu (in a magnet, only with Se, Br, Te or I). They are lined up by the atoms' potentials in each slab's middle, and followed to the interface along any field there. Where a metal's carriers enter r²SCAN's own bands, they are read just behind the relaxed atoms. The crystals were relaxed once beforehand in VASP's r²SCAN+rVV10, and PET-MAD ranked their faces.", "check_against_measurements": {"summary": "The barriers were compared with published measurements on 249 pairs, whatever face was measured and with a pair's two barriers related by its measured gap, and were 0.45 eV off for electrons and 0.53 for holes (root mean square), with the largest misses on wide gaps. Their differences between two substrates under one metal beat predicting none, though for electrons only narrowly without the gaps of over 5 eV, but those between two metals on one substrate didn't: they were 0.44 eV off against 0.38, though 70% of those measured at 0.2 eV or more had the right sign. The works were compared with those of 62 pairs, mostly from liquid drops on ceramics or glass and then raised by 28% (the median by which the solid metals' calculated surface energies exceed their liquids' measured surface tensions), and were 0.76 J/m² too high on average, most of all on nitrides, SiC and diamond, and their differences were worse than predicting none (1.04 against 0.54 J/m²). The dipole is unchecked. Where two metals' barriers were calculated to differ by 0.65 eV or more, the measured difference was typically a third of that, so a ranking of metals is the calculation's, and may not hold in real contacts. The 25 electron barriers that were calculated at 0.6 eV or less, with 1.5 eV or more for holes, were 0.5 eV too low on average. About a fifth of the library was added after this comparison: most of its magnets, ordered alloys and semimetals, every crystal of over 24 atoms, and those with Pr, Nd or a noble gas. Eleven electron barriers with those metals, seven of them Cr's, were then 0.77 eV off, or 0.43 without Cr on BN, which was 2.2 eV too low. Three more were stopped unfinished.", "properties": {"electron barrier": {"bar": "missed, with an error in a change of substrate of 0.63 eV, against a bar of 0.40 and 1.31 for predicting no change", "least_change_taken_as_resolved": "0.65 eV"}, "hole barrier": {"bar": "missed, with an error in a change of substrate of 0.80 eV, against a bar of 0.40 and 1.71 for predicting no change", "least_change_taken_as_resolved": "0.8 eV"}}, "failed": {"a barrier's change between two metals on one substrate": "an error of 0.44 eV, against a bar of 0.40 and 0.38 for predicting no change", "work of separation": "an error in a change of 1.04 J/m², against a bar of 0.45 and 0.54 for predicting no change"}}, "known_limit": "Against measurements of liquid metals on crystals with a gap, this method's works of separation did worse than predicting no change. They are those of ideal, clean faces, and can be many times the measured ones, above all on diamond, SiC and nitrides.", "no_result": "The band edges of bulk Tl₂S₅ couldn't be calculated, so no DFT was run on the interface. The electrons did not reach self-consistency.", "run_times": ["r²SCAN+rVV10 potentials and edges of a bulk crystal in our DFT code (28 atoms): 10 s on 16 vCPUs (AMD EPYC).", "HSE06 band edges of a bulk crystal in our DFT code (28 atoms): 12 s on 60 vCPUs (AMD EPYC).", "a step, with no result: 1,318 s on 16 vCPUs (AMD EPYC).", "structure search with the learned potential PET-MAD and D3 (270 atoms): 878 s on 16 vCPUs (AMD EPYC)."]}